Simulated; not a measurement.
{"reaction": "Rh(acac)(CO) + HCl → RhH(acac)Cl(CO)", "what": "Oxidative addition in the gas: the metal inserts into the Cl–H bond of HCl.", "abbreviations": {"acac": "acetylacetonate, C5H7O2"}, "about": "One reaction of two uncharged molecules in the gas. The first is a precursor for atomic layer or chemical vapour deposition, a fragment of one or the product of its earlier exchanges, and the other a co-reactant, etchant, by-product or radical that it may meet. Such reactions run where doses overlap, and are only analogues of those on a surface. The reaction was listed by rule, so the same pair may react faster in another way, and its molecules may never have been made. Each is taken as a monomer, though some, such as BH3 and many of Al's, dimerise. Formulas show which atoms are joined, and no multiple bonds.", "method": {"program": "PySCF 2.15.1, in Gaussian basis sets with density fitting. Elements beyond Kr have scalar-relativistic core potentials, and lighter ones no relativity.", "search": "The learned potential OrbMol-v2 searched each molecule's shapes, conformers and spins. It sought the path from random guesses with the bonds half made, and by drawing the free molecules together, and followed each saddle down on both sides. Isomers of one complex are taken to interconvert freely.", "structures": "The lowest few forms of each molecule and the lowest path's saddles were relaxed in ωB97X-D3(BJ), in def2-TZVP with def2-SVP on C and H. So were that path's intermediates, and the reactants' complex and the deepest one where the potential binds them by over 34 kJ/mol, in one whole spin. That functional also gave the harmonic vibrations (by finite differences), the dipoles, the Mayer bond orders and the Hirshfeld charges, whose free atoms are spherical, spin-restricted Hartree–Fock ones.", "energies": "Single points on those structures in def2-TZVPD, with no counterpoise correction. ωB97M-V is the main method, and each molecule has the spin that is lowest in it. Open shells are unrestricted, and so is a singlet saddle, pair's complex or molecule with a partly filled d shell, where ωB97X-D3(BJ) finds that lower. Those states were tested for stability only in that functional, from which the others start. The d⁰ molecules of Cr, Ru and Os were tested too, unless a doubt says otherwise, but are taken as open shells only where all four functionals prefer that by 8 kJ/mol or more, since exact exchange favours it. Other singlet molecules are restricted and untested. r²SCAN has no exact exchange, and usually puts barriers too low. Spin–orbit coupling is left out, but for the levels of free O, OH and halogen atoms, which are from separate first-order PBE0 runs in our DFT code.", "thermal_terms": "Ideal gases at 1 bar, of rigid rotors with unscaled harmonic vibrations, each in one conformer. The entropy of modes under about 100 cm⁻¹ is damped by Grimme's formula. All the methods share these terms.", "rates": "Transition-state theory from the free reactants over each saddle, with Eckart's tunnelling. That is in series with their meeting, as hard spheres 5 Å across, and with the products' parting, by detailed balance with such a meeting (or for a single product, with its falling apart at kT/h). They're forward rates, in the limit of high pressure, with any complex in a steady state. An error of 10 kJ/mol changes one eightfold at 300 °C. The shared entropies' error can be tenfold too, and isn't in the spread."}, "known_errors": ["Against measurements on small molecules, ωB97M-V missed three of our five marks. Its reaction enthalpies are off by 7 kJ/mol on average (8%) in 27 cases with no transition metal, which passed, and by 20 (24%) in 14 with one, which missed. Its 16 rates of abstraction are off threefold on average, which passed. Its 12 other rates are off twentyfold, and their changes between like cases by 106%, which missed. The worst are its only two of transition metals: Ti(NMe2)4 with NH3 is ten million times too slow, for no known reason, and Fe(CO)4 with H2, which changes spin, 20,000 times too fast. Its 20 activation energies are off by 7 kJ/mol (42%), which missed. In that order CCSD(T), which lacks that Ti case, is off by 6%, 16%, elevenfold, eightfold and 21%. Four more cases have no calculated rate. Nearly all the rates are of silanes and germanes, and none is of Mo, W, Ru, Rh or Ir, nor of an exchange between centres, a silylation, an addition to an oxo or a transfer of O.", "In 47 random cases with a rate, most of them small, a separate search from other random starts gave one over ten times higher in 1 (2%), by 300,000 times, and over ten times lower in 2.", "DFT refines only the potential's lowest saddle for a stage, unless that fails. "], "molecules": {"Rh(acac)(CO)": {"spin": "singlet", "other_spins_over_it_kJ_mol": {"triplet": {"ωB97M-V": 34.5, "PW6B95-D3(BJ)": 41.9, "PBE0-D3(BJ)": 36.0, "r²SCAN-D4": 41.9}}, "charges_e": ["Rh +0.26"], "dipole_D": 2.96, "symmetry_number": 1}, "HCl": {"spin": "singlet", "reacting_bonds": ["Cl–H 1.28 Å, order 0.99"], "charges_e": ["Cl -0.13"], "dipole_D": 1.26, "symmetry_number": 1}, "RhH(acac)Cl(CO)": {"spin": "singlet", "reacting_bonds": ["Rh–Cl 2.28 Å, order 0.95", "Rh–H 1.49 Å, order 0.97"], "charges_e": ["Rh +0.42"], "dipole_D": 5.93, "symmetry_number": 1}}, "the_parted_bond_in_the_product": "Cl–H 2.75 Å, order 0.00", "reaction_enthalpy_at_298_K_kJ_mol": {"ωB97M-V": -116.7, "PW6B95-D3(BJ)": -111.5, "PBE0-D3(BJ)": -120.5, "r²SCAN-D4": -143.4, "range": "31.9 kJ/mol, 26% of their mean size", "signs": "agree"}, "of_which_zero_point_kJ_mol": 8.8, "reaction_entropy_at_298_K_J_mol_K": -144.0, "ωB97M-V_reaction_free_energy_at_1_bar_kJ_mol": {"100 °C": -62.7, "200 °C": -47.9, "300 °C": -33.3, "400 °C": -18.7}, "paths": [{"whole_spin": "singlet", "tries": 96, "path": "The lowest found. A lower one may exist.", "stages": [{"no_barrier": "On the potential the free reactants can fall together into an intermediate with both the old and the new bonds with no barrier. ωB97X-D3(BJ) single points at 20 places on that approach, from +2 to -78 kJ/mol over those molecules in their lowest spins, show none over 4 kJ/mol, though one between two of them wouldn't show, and that functional and basis tend to bind more than ωB97M-V does."}, {"no_saddle_in_DFT": "The potential has one between an intermediate with both the old and the new bonds and the product. DFT converged no saddle from it.", "electronic_energy_of_the_potentials_saddle_over_the_free_reactants_kJ_mol": {"ωB97M-V": -73.5, "PW6B95-D3(BJ)": -76.9, "PBE0-D3(BJ)": -85.9, "r²SCAN-D4": -105.8, "range": "32.3 kJ/mol, 38% of their mean size", "signs": "agree"}}], "lowest_complexes_found": [{"what": "the reactants' complex", "enthalpy_over_the_free_reactants_at_298_K_kJ_mol": {"ωB97M-V": -77.2, "PW6B95-D3(BJ)": -74.9, "PBE0-D3(BJ)": -79.0, "r²SCAN-D4": -83.5, "range": "8.6 kJ/mol, 11% of their mean size", "signs": "agree"}, "entropy_at_298_K_J_mol_K": -140.1, "parting": ["Cl–H 1.30 Å, order 0.92"], "forming": ["Rh–Cl 2.39 Å, order 0.46", "Rh–H 2.68 Å, order 0.00"], "charge_on_the_first_reactants_atoms_e": -0.17}]}], "rates": {"no_saddle": "The methods enter only by the reaction's free energy, so their agreement says nothing of the rate's error.", "°C": [100, 200, 300, 400], "log10_rate_constant_cm3_per_molecule_and_s": {"hard spheres": [-9.4, -9.4, -9.3, -9.3]}, "ωB97M-V_log10_chance_per_collision": [0.0, 0.0, 0.0, 0.0], "ωB97M-V_limited_at_300_°C_by": "the reactants' meeting, so this is only a ceiling, and the need to line up can make the real rate far lower"}, "doubts": ["A single product has to lose its energy in collisions, so at a reactor's low pressure the rate can be far lower, or the product may fall apart in another way.", "Some of these results are doubtful; see the notes after them."], "notes_on_the_results": {"doubts": ["A stage of the singlet path has no saddle in DFT, and its rate takes that stage to be no bottleneck."]}, "run_times": ["search over shapes, conformers and spins, with the learned potential OrbMol-v2, 3 runs (2 to 19 atoms): 10 to 78 s each on 4 vCPUs (AMD EPYC, Intel Xeon).", "ωB97X-D3(BJ) relaxations and vibrations, and single points in four functionals, in PySCF (17 atoms): 3,216 s on 8 vCPUs (AMD EPYC).", "ωB97X-D3(BJ) relaxations and vibrations, and single points in four functionals, in PySCF (2 atoms): 8 s on 4 vCPUs (AMD EPYC).", "ωB97X-D3(BJ) relaxations and vibrations, and single points in four functionals, in PySCF (19 atoms): 2,170 s on 16 vCPUs (AMD EPYC).", "search for a reaction's path, with the learned potential OrbMol-v2 (19 atoms): 439 s on 16 vCPUs (AMD EPYC).", "ωB97X-D3(BJ) single points along a path, in PySCF (19 atoms): 803 s on 16 vCPUs (AMD EPYC).", "ωB97X-D3(BJ) saddle search and vibrations, and single points in four functionals, in PySCF (19 atoms): 4,968 s on 16 vCPUs (AMD EPYC).", "ωB97X-D3(BJ) relaxation of a complex, its vibrations, and single points in four functionals, in PySCF, 2 runs (19 atoms): 1,281 to 1,567 s each on 16 vCPUs (AMD EPYC)."]}